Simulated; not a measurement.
{"formula": "YNiIn6", "space_group": "P4/mmm", "property": "orbital make-up of the electronic states", "method": {"name": "r²SCAN, with Löwdin's projections of the states", "program": "our DFT code", "known_error": "In our tests on 61 crystals, our DFT code and VASP agreed within 0.05 eV on a centre and 1 point on a share nine times in ten, but another choice of orbitals often changes a share by 10 to 60% of itself, and typically moves a centre by 0.1 eV, or by 0.3 for an early metal's d and 0.7 for a metal's p."}, "notes": ["Our DFT code projects the states on free atoms' orbitals, made orthogonal by Löwdin's method, and our own script averages over energy, so counts and shares are approximate.", "A shell's centre is the mean energy of the middle 80% of its filled states, over all its element's atoms, and its marks are the means around their 10% and 90% points. Its count includes its share of the bonds, so a formally empty shell has one too.", "Energies are from the Fermi level, and states are counted down to −12 eV, or −17 for Y 4d, In 5s and In 5p. A shell may have gaps between its marks, so its centre is a mean and needn't be a level. Weight in a distant band can pull a mark far out, and the centre too.", "Densities of states are of both spins, and are converged to about 5%, except beside narrow peaks and in dips. Those at the Fermi level are averaged over about 0.1 eV, so beside a steep edge they take in its tail.", "The rest of the states lies in shells that aren't named, such as most elements' outer s, or in no orbital, as between the atoms. Most metals' empty p shells aren't projected on, so their neighbours' counts and shares take in part of that weight.", "The d shell of Y is wide enough to take in part of the neighbours' states, so its weight in the filled states and at the Fermi level can be too high.", "These states are calculated without spin–orbit coupling, which would split In 5p."], "structure": {"cell": {"a": 4.402, "c": 9.758}, "sites": [["Y", "1a", 0, 0, 0], ["Ni", "1b", 0, 0, 0.5], ["In", "2h", 0.5, 0.5, 0.1403], ["In", "4i", 0, 0.5, 0.3435]], "relaxed_in": "r²SCAN", "starting_structure": "a guess, made by putting other elements into a known structure and scaling its cell"}, "values": {"filled_shells": {"Y 4d": {"electrons_per_atom": 1.9, "centre_eV": -2.07, "lower_mark_eV": -6.2, "upper_mark_eV": -0.3}, "Ni 3d": {"electrons_per_atom": 8.9, "centre_eV": -2.12, "lower_mark_eV": -3.1, "upper_mark_eV": -1.4}, "In 5s": {"electrons_per_atom": 1.1, "centre_eV": -6.15, "lower_mark_eV": -9.3, "upper_mark_eV": -2.2}, "In 5p": {"electrons_per_atom": 2.1, "centre_eV": -3.59, "lower_mark_eV": -8.0, "upper_mark_eV": -0.9}}, "states_at_the_fermi_level_per_eV_per_atom": 0.35, "mean_states_per_eV_per_atom_in_ranges_from_the_fermi_level": {"−1.5 to 0 eV": 0.4, "−0.3 to 0 eV": 0.28, "0 to 0.3 eV": 0.44, "0 to 1.5 eV": 0.55}, "shares_at_the_fermi_level_percent": {"In 5p": 38, "Y 4d": 23, "In 5s": 19, "Ni 3d": 15, "the rest": 5}, "states_at_the_fermi_level_per_eV_per_atom_of_its_element": {"Y 4d": 0.64, "Ni 3d": 0.41, "In 5s": 0.09, "In 5p": 0.18}}, "ground_state": {"method": "r²SCAN", "program": "our DFT code", "energy_above_hull_meV_per_atom": 134, "magnetic_order": "none"}, "notes_on_the_results": {"notes": ["Within 1.5 eV of the Fermi level the density of states, per eV and atom and averaged over about 0.1 eV, is highest (0.74) at the lower end of that range. Within 1.5 eV of the Fermi level it is lowest (0.28) at −0.15 eV."]}, "run_times": {"this_property": ["Our DFT code, r²SCAN single point with density of states (8 atoms, 256 k-points, 1,575-point k-mesh for the density of states): 13 s on 16 vCPUs (AMD EPYC)."]}}